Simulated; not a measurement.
{"material": "P6/mmm HfB₂(10-11) on R3m BaTiO₃(11-20)", "family": "metals on semiconductors and insulators", "design": {"substrate": "BaTiO3 R3m", "film": "HfB2", "fit": 1}, "method": "One abrupt interface between two stoichiometric slabs in vacuum, at 0 K, with the film strained to the substrate. Indices are on the axes of each space group's standard setting. Each crystal was relaxed beforehand in r²SCAN+rVV10 in VASP. The learned potential PET-MAD ranked its faces and endings, and with D3 chose the arrangement, and but for magnetic metals and some other magnets set the film's thinning and inner displacements and each slab's far face, which DFT holds as they are. r²SCAN+rVV10 in our DFT code (PAW, 480 eV, dipole correction) relaxed up to 6 Å on each side of the interface, and the same atoms of each slab alone, for up to three pairs of endings. The values are those of the pair with the highest work of separation less the cost of its two cuts, which is the potential's less what the bare slabs gain in DFT. Band edges are those of the unstrained bulk crystals in HSE06, plus any spin–orbit shift from r²SCAN in VASP, lined up by the atoms' potentials in each slab's middle, and followed to the interface along any field there.", "check_against_measurements": {"summary": "The barriers were compared with published measurements on 249 pairs, whatever face was measured and with a pair's two barriers related by its measured gap, and were 0.45 eV off for electrons and 0.53 for holes (root mean square), with the largest misses on wide gaps. Their differences between two substrates under one metal beat predicting none, though for electrons only narrowly without the gaps of over 5 eV, but those between two metals on one substrate didn't: they were 0.44 eV off against 0.38, though 70% of those measured at 0.2 eV or more had the right sign. The works were compared with those of 62 pairs, mostly from liquid drops on ceramics or glass and then raised by 28% (the median by which the solid metals' calculated surface energies exceed their liquids' measured surface tensions), and were 0.76 J/m² too high on average, most of all on nitrides, SiC and diamond, and their differences were worse than predicting none (1.04 against 0.54 J/m²). The dipole is unchecked. Where two metals' barriers were calculated to differ by 0.65 eV or more, the measured difference was typically a third of that, so a ranking of metals is the calculation's, and may not hold in real contacts. The 25 electron barriers that were calculated at 0.6 eV or less, with 1.5 eV or more for holes, were 0.5 eV too low on average. About a fifth of the library was added after this comparison: most of its magnets, ordered alloys and semimetals, every crystal of over 24 atoms, and those with Pr, Nd or a noble gas. Eleven electron barriers with those metals, seven of them Cr's, were then 0.77 eV off, or 0.43 without Cr on BN, which was 2.2 eV too low. Three more were stopped unfinished.", "properties": {"electron barrier": {"bar": "missed, with an error in a change of substrate of 0.63 eV, against a bar of 0.40 and 1.31 for predicting no change", "least_change_taken_as_resolved": "0.65 eV"}, "hole barrier": {"bar": "missed, with an error in a change of substrate of 0.80 eV, against a bar of 0.40 and 1.71 for predicting no change", "least_change_taken_as_resolved": "0.8 eV"}}, "failed": {"a barrier's change between two metals on one substrate": "an error of 0.44 eV, against a bar of 0.40 and 0.38 for predicting no change", "work of separation": "an error in a change of 1.04 J/m², against a bar of 0.45 and 0.54 for predicting no change"}}, "known_limit": "Against measurements of liquid metals on crystals with a gap, this method's works of separation did worse than predicting no change. They are those of ideal, clean faces, and can be many times the measured ones, above all on diamond, SiC and nitrides.", "warnings": ["Nothing tests how far the two crystals would react in time, or whether this interface could be grown. Other faces, endings or oxygen contents can give very different values."], "caution": "Some of these results are doubtful; see the notes after them.", "substrate": {"formula": "BaTiO3", "space_group": "R3m", "lattice_lengths_A": [5.654, 5.654, 6.944], "face": "(11-20)", "cells_in_the_ending": 1, "outer_planes_before_relaxing": "O, BaTiO at 1.4 Å, O₂ at 2.8 Å (the cut goes through a plane of O₂, and leaves it partly filled, with O)", "on_the_relaxed_bare_face": "each element's outermost atom lies at a depth of 0.0 Å for O, 1.0 Å for Ba and 1.2 Å for Ti", "hse06_gap_eV": 3.67, "r2scan_rvv10_gap_without_spin_orbit_coupling_eV": 2.6, "spin_orbit_coupling_included": true, "bare_ionisation_energy_eV": 7.01, "bare_electron_affinity_eV": 3.35}, "film": {"formula": "HfB2", "space_group": "P6/mmm", "lattice_lengths_A": [3.133, 3.133, 3.475], "face": "(10-11)", "cells_in_the_ending": 1, "outer_planes_before_relaxing": "B, Hf at 0.4 Å, B at 0.7 Å, B at 2.1 Å", "on_the_relaxed_bare_face": "each element's outermost atom lies at a depth of 0.0 Å for B and 0.2 Å for Hf", "note": "The lattice lengths are the unstrained crystal's, and the bare levels the strained film's.", "bare_work_function_eV": 4.39}, "fit": "6 cells of HfB₂(10-11) on 4 of BaTiO₃(11-20), with [2-1-1-3] along [1-100], in 90.7 Å² and 248 atoms; the film is strained by +4.8% and +4.4% in the plane and −0.8% along its normal", "values": {"electron_barrier_eV": 0.22, "hole_barrier_eV": 3.45, "work_of_separation_J_per_m2": 1.84, "shortest_distance_across_A": 1.49, "interface_dipole_eV": 0.83}, "standard_errors": {"electron_barrier_eV": 0.2, "hole_barrier_eV": 0.2, "interface_dipole_eV": 0.2}, "definitions": {"electron_barrier_eV": "The substrate's conduction edge less the Fermi level.", "hole_barrier_eV": "The Fermi level less the substrate's valence edge.", "work_of_separation_J_per_m2": "The energy to part the interface into two relaxed slabs, with the film still strained.", "shortest_distance_across_A": "The shortest distance between an atom of the substrate and one of the film.", "interface_dipole_eV": "How far joining raises the film's levels against the substrate's, from where a common vacuum level puts them.", "standard_errors": "Rough allowances for tied endings, a field in a slab, charge in r²SCAN's bands or a semimetal's gap on the k-mesh. They aren't statistical, and leave out the method's own error."}, "search": ["the learned potential PET-MAD, with D3's dispersion, relaxed 32 placings, and has a work of separation of 2.17 J/m² for this one", "BaTiO₃ ends, before relaxing and in one cell of its face, in O, BaTiO at 1.4 Å, O₂ at 2.8 Å (the cut goes through a plane of O₂, and leaves it partly filled, with O)", "HfB₂ ends, before relaxing and in one cell of its face, in B, Hf at 0.4 Å, B at 0.7 Å, B at 2.1 Å"], "other_endings": [], "bonding": "shortest distance across 1.49 Å (B–O, the film's atom first); contacts within 1.17 times their covalent radii and 0.7 Å of both atoms' shortest: B–O 1.1 per nm² at 1.49 Å, Hf–O 6.6 per nm² at 1.99–2.35 Å, B–Ti 1.1 per nm² at 2.47 Å, B–Ba 4.4 per nm² at 2.96–3.49 Å", "structure": {"cell_A": [[-7.988, 5.664, 0.0], [-8.018, -5.664, 0.0], [0.0, 0.0, 46.08]], "symbols": "O Ba Ti O O O Ba Ti O O O Ba Ti O O O Ba Ti O O O Ba Ti O O O Ba Ti O O O Ba Ti O O O Ba Ti O O O Ba Ti O O O Ba Ti O O O Ba Ti O O O Ba Ti O O O Ba Ti O O O Ba Ti O O O Ba Ti O O O Ba Ti O O O Ba Ti O O O Ba Ti O O O Ba Ti O O O Ba Ti O O O Ba Ti O O O Ba Ti O O O Ba Ti O O O Ba Ti O O O Ba Ti O O O Ba Ti O O O Ba Ti O O O Ba Ti O O B Hf B B Hf B B Hf B B Hf B B Hf B B Hf B B Hf B B Hf B B Hf B B Hf B B Hf B B Hf B B Hf B B Hf B B Hf B B Hf B B Hf B B Hf B B Hf B B Hf B B Hf B B Hf B B Hf B B Hf B B Hf B B Hf B B Hf B B Hf B B Hf B B Hf B B Hf B B Hf B B Hf B B Hf B B Hf B B Hf B", "substrate_atoms": 140, "positions_from_the_learned_potential_A": [[-2.04, -1.43, 7.05], [-8.01, 5.64, 8.08], [-10.0, 3.03, 8.3], [-8.04, 2.67, 8.22], [-10.03, 4.16, 9.72], [-10.05, 1.24, 9.56], [-8.0, 2.82, 11.08], [-9.95, 0.08, 11.02], [-0.08, -0.05, 11.03], [-10.04, 1.34, 12.44], [-10.04, 4.17, 12.48], [-7.99, 5.66, 13.87], [-9.96, 2.89, 13.87], [-8.06, 2.77, 13.87], [-10.04, 4.17, 15.27], [-10.04, 1.34, 15.31], [-8.0, 2.83, 16.7], [-9.97, 0.05, 16.7], [-8.06, 5.6, 16.7], [-10.04, 1.34, 18.1], [-10.04, 4.17, 18.13], [-7.99, 5.66, 19.53], [-9.96, 2.89, 19.53], [-8.06, 2.77, 19.53], [-10.0, 4.21, 20.94], [-10.03, 1.37, 21.05], [-7.94, 2.8, 22.32], [-10.05, -0.01, 22.31], [-8.0, 5.6, 22.48], [-10.1, 1.3, 23.96], [-10.03, 4.1, 23.68], [-0.12, -0.05, 25.17], [-9.75, 2.87, 25.01], [-7.96, 2.84, 25.09], [-10.17, 4.11, 26.25], [-6.03, 4.23, 7.05], [-12.02, -0.02, 8.08], [-6.0, 3.03, 8.3], [-4.04, 2.67, 8.22], [-6.03, 4.16, 9.72], [-6.05, 1.24, 9.56], [-4.0, 2.82, 11.08], [-5.95, 0.08, 11.02], [-12.08, -0.05, 11.03], [-6.04, 1.34, 12.44], [-6.03, 4.17, 12.48], [-12.01, -0.0, 13.87], [-5.96, 2.89, 13.87], [-4.06, 2.77, 13.87], [-6.03, 4.17, 15.27], [-6.04, 1.34, 15.31], [-4.0, 2.83, 16.7], [-5.96, 0.05, 16.7], [-12.07, -0.06, 16.7], [-6.04, 1.34, 18.1], [-6.03, 4.17, 18.13], [-12.01, -0.0, 19.53], [-5.96, 2.89, 19.53], [-4.06, 2.77, 19.53], [-6.02, 4.18, 21.02], [-6.03, 1.33, 20.95], [-4.04, 2.8, 22.38], [-5.99, 0.07, 22.35], [-12.04, -0.04, 22.4], [-5.95, 1.32, 23.64], [-13.92, -1.45, 24.06], [-11.99, -0.03, 25.27], [-5.93, 2.9, 25.53], [-11.97, -2.84, 25.73], [-6.1, 1.2, 26.23], [-10.04, -1.43, 7.05], [-8.02, -0.02, 8.08], [-10.02, -2.63, 8.3], [-8.06, -3.0, 8.22], [-10.05, -1.51, 9.72], [-2.04, 1.24, 9.56], [-8.01, -2.84, 11.08], [-1.94, 0.08, 11.02], [-8.08, -0.05, 11.03], [-2.04, 1.34, 12.44], [-10.05, -1.49, 12.48], [-8.01, -0.0, 13.87], [-9.97, -2.78, 13.87], [-8.08, -2.89, 13.87], [-10.05, -1.49, 15.27], [-2.04, 1.34, 15.31], [-8.01, -2.84, 16.7], [-1.96, 0.05, 16.7], [-8.07, -0.06, 16.7], [-2.04, 1.34, 18.1], [-10.05, -1.49, 18.13], [-8.01, -0.0, 19.53], [-9.97, -2.78, 19.53], [-8.08, -2.89, 19.53], [-10.05, -1.45, 20.97], [-2.01, 1.37, 21.04], [-8.04, -2.86, 22.3], [-2.06, 0.0, 22.33], [-8.05, -0.07, 22.42], [-2.11, 1.31, 23.91], [-10.15, -1.51, 23.79], [-7.99, -0.02, 25.1], [-9.99, -2.75, 25.12], [-8.12, -2.87, 25.04], [-9.91, -1.47, 26.56], [-6.04, -1.43, 7.05], [-4.02, -0.02, 8.08], [-6.01, -2.63, 8.3], [-12.05, 2.67, 8.22], [-6.05, -1.51, 9.72], [-14.05, 1.24, 9.56], [-12.0, 2.82, 11.08], [-13.95, 0.08, 11.02], [-4.08, -0.05, 11.03], [-14.04, 1.34, 12.44], [-6.05, -1.49, 12.48], [-4.0, -0.0, 13.87], [-5.97, -2.78, 13.87], [-12.07, 2.77, 13.87], [-6.05, -1.49, 15.27], [-14.04, 1.34, 15.31], [-12.0, 2.83, 16.7], [-13.97, 0.05, 16.7], [-4.07, -0.06, 16.7], [-14.04, 1.34, 18.1], [-6.05, -1.49, 18.13], [-4.0, -0.0, 19.53], [-5.97, -2.78, 19.53], [-12.07, 2.77, 19.53], [-6.05, -1.53, 20.97], [-14.04, 1.31, 21.05], [-12.02, 2.8, 22.32], [-14.02, -0.03, 22.35], [-4.01, -0.09, 22.35], [-14.02, 1.34, 23.89], [-5.95, -1.51, 23.98], [-4.02, -0.01, 25.3], [-6.18, -2.97, 25.09], [-4.56, -3.16, 25.97], [-6.84, -3.75, 27.02], [-11.58, 0.27, 39.03], [-11.36, 2.8, 38.78], [-9.87, 0.68, 38.59], [-9.18, -0.3, 37.06], [-11.67, 0.4, 36.67], [-11.48, 2.98, 36.37], [-10.82, 2.03, 34.93], [-9.32, -0.11, 34.59], [-11.82, 0.61, 34.23], [-11.15, -0.34, 32.82], [-10.98, 2.26, 32.47], [-9.48, 0.12, 32.13], [-12.8, 2.02, 30.69], [-11.31, -0.14, 30.41], [-11.13, 2.48, 30.01], [-10.46, 1.51, 28.51], [-4.91, -3.4, 28.12], [-11.52, 0.18, 28.15], [-8.91, 2.16, 39.03], [-8.68, 4.68, 38.78], [-7.19, 2.56, 38.59], [-6.5, 1.58, 37.06], [-9.0, 2.28, 36.67], [-8.81, 4.86, 36.37], [-8.14, 3.92, 34.93], [-6.64, 1.78, 34.59], [-9.15, 2.5, 34.23], [-8.48, 1.54, 32.82], [-8.3, 4.14, 32.47], [-6.79, 2.02, 32.11], [-10.13, 3.89, 30.73], [-8.64, 1.77, 30.39], [-8.46, 4.33, 30.01], [-7.8, 3.37, 28.5], [-2.27, -1.55, 28.24], [-8.76, 1.85, 28.01], [-7.59, -2.56, 39.03], [-7.36, -0.04, 38.78], [-5.87, -2.16, 38.59], [-5.18, -3.14, 37.06], [-7.68, -2.44, 36.67], [-7.49, 0.14, 36.37], [-6.82, -0.8, 34.93], [-5.32, -2.94, 34.59], [-7.82, -2.22, 34.23], [-7.16, -3.18, 32.82], [-6.99, -0.57, 32.47], [-5.48, -2.72, 32.12], [-8.82, -0.83, 30.7], [-7.3, -2.96, 30.4], [-7.14, -0.39, 30.0], [-6.47, -1.31, 28.51], [-9.03, -0.62, 28.27], [-7.45, -2.78, 28.01], [-6.24, 4.05, 39.03], [-14.03, 0.91, 38.78], [-12.54, -1.21, 38.59], [-11.85, -2.19, 37.06], [-6.33, 4.17, 36.67], [-14.16, 1.09, 36.37], [-13.49, 0.14, 34.93], [-11.99, -1.99, 34.59], [-6.47, 4.38, 34.23], [-5.8, 3.43, 32.82], [-13.65, 0.37, 32.46], [-12.16, -1.77, 32.1], [-15.48, 0.11, 30.72], [-5.96, 3.66, 30.3], [-13.8, 0.61, 29.98], [-13.11, -0.36, 28.51], [-7.62, -5.34, 28.37], [-6.14, 3.94, 27.74], [-4.91, -0.67, 39.03], [-4.69, 1.85, 38.78], [-3.2, -0.27, 38.59], [-2.51, -1.25, 37.06], [-5.0, -0.55, 36.67], [-4.82, 2.03, 36.37], [-4.15, 1.09, 34.93], [-2.65, -1.05, 34.59], [-5.15, -0.34, 34.23], [-4.48, -1.29, 32.82], [-4.31, 1.32, 32.46], [-2.8, -0.82, 32.13], [-6.13, 1.06, 30.7], [-4.63, -1.06, 30.42], [-4.45, 1.55, 29.94], [-3.76, 0.56, 28.52], [-6.32, 1.23, 28.23], [-4.75, -0.89, 28.12], [-2.24, 1.21, 39.03], [-10.04, -1.92, 38.78], [-8.54, -4.04, 38.59], [-7.85, -5.03, 37.06], [-2.33, 1.34, 36.67], [-10.16, -1.74, 36.37], [-9.5, -2.69, 34.93], [-8.0, -4.83, 34.59], [-2.48, 1.55, 34.23], [-1.81, 0.6, 32.82], [-9.67, -2.46, 32.46], [-8.16, -4.6, 32.13], [-11.49, -2.71, 30.65], [-1.97, 0.81, 30.39], [-9.82, -2.26, 29.96], [-9.09, -3.26, 28.62], [-11.55, -2.49, 27.99], [-2.04, 1.04, 27.95]], "relaxed_positions_A": [[-2.04, -1.43, 7.05], [-8.01, 5.64, 8.08], [-10.0, 3.03, 8.3], [-8.04, 2.67, 8.22], [-10.03, 4.16, 9.72], [-10.05, 1.24, 9.56], [-8.0, 2.82, 11.08], [-9.95, 0.08, 11.02], [-0.08, -0.05, 11.03], [-10.04, 1.34, 12.44], [-10.04, 4.17, 12.48], [-7.99, 5.66, 13.87], [-9.96, 2.89, 13.87], [-8.06, 2.77, 13.87], [-10.04, 4.17, 15.27], [-10.04, 1.34, 15.31], [-8.0, 2.83, 16.7], [-9.97, 0.05, 16.7], [-8.06, 5.6, 16.7], [-10.04, 1.34, 18.1], [-10.04, 4.17, 18.13], [-7.99, 5.66, 19.53], [-9.96, 2.89, 19.53], [-8.06, 2.77, 19.53], [-10.0, 4.24, 20.93], [-10.03, 1.39, 21.04], [-7.94, 2.8, 22.31], [-10.06, -0.01, 22.29], [-8.02, 5.61, 22.45], [-10.1, 1.34, 23.98], [-10.04, 4.11, 23.68], [-0.13, -0.02, 25.12], [-9.74, 2.89, 25.01], [-7.95, 2.87, 25.09], [-10.18, 4.12, 26.26], [-6.03, 4.23, 7.05], [-12.02, -0.02, 8.08], [-6.0, 3.03, 8.3], [-4.04, 2.67, 8.22], [-6.03, 4.16, 9.72], [-6.05, 1.24, 9.56], [-4.0, 2.82, 11.08], [-5.95, 0.08, 11.02], [-12.08, -0.05, 11.03], [-6.04, 1.34, 12.44], [-6.03, 4.17, 12.48], [-12.01, -0.0, 13.87], [-5.96, 2.89, 13.87], [-4.06, 2.77, 13.87], [-6.03, 4.17, 15.27], [-6.04, 1.34, 15.31], [-4.0, 2.83, 16.7], [-5.96, 0.05, 16.7], [-12.07, -0.06, 16.7], [-6.04, 1.34, 18.1], [-6.03, 4.17, 18.13], [-12.01, -0.0, 19.53], [-5.96, 2.89, 19.53], [-4.06, 2.77, 19.53], [-6.01, 4.18, 21.01], [-6.03, 1.33, 20.93], [-4.04, 2.8, 22.38], [-5.98, 0.08, 22.33], [-12.03, -0.03, 22.38], [-5.96, 1.34, 23.64], [-13.92, -1.42, 24.02], [-12.01, 0.01, 25.25], [-5.93, 2.93, 25.53], [-11.99, -2.8, 25.73], [-6.1, 1.24, 26.24], [-10.04, -1.43, 7.05], [-8.02, -0.02, 8.08], [-10.02, -2.63, 8.3], [-8.06, -3.0, 8.22], [-10.05, -1.51, 9.72], [-2.04, 1.24, 9.56], [-8.01, -2.84, 11.08], [-1.94, 0.08, 11.02], [-8.08, -0.05, 11.03], [-2.04, 1.34, 12.44], [-10.05, -1.49, 12.48], [-8.01, -0.0, 13.87], [-9.97, -2.78, 13.87], [-8.08, -2.89, 13.87], [-10.05, -1.49, 15.27], [-2.04, 1.34, 15.31], [-8.01, -2.84, 16.7], [-1.96, 0.05, 16.7], [-8.07, -0.06, 16.7], [-2.04, 1.34, 18.1], [-10.05, -1.49, 18.13], [-8.01, -0.0, 19.53], [-9.97, -2.78, 19.53], [-8.08, -2.89, 19.53], [-10.04, -1.43, 20.96], [-2.02, 1.39, 21.03], [-8.04, -2.85, 22.29], [-2.04, -0.01, 22.29], [-8.05, -0.07, 22.41], [-2.14, 1.36, 23.96], [-10.16, -1.48, 23.8], [-7.98, 0.0, 25.07], [-10.01, -2.72, 25.11], [-8.14, -2.83, 25.05], [-9.96, -1.45, 26.6], [-6.04, -1.43, 7.05], [-4.02, -0.02, 8.08], [-6.01, -2.63, 8.3], [-12.05, 2.67, 8.22], [-6.05, -1.51, 9.72], [-14.05, 1.24, 9.56], [-12.0, 2.82, 11.08], [-13.95, 0.08, 11.02], [-4.08, -0.05, 11.03], [-14.04, 1.34, 12.44], [-6.05, -1.49, 12.48], [-4.0, -0.0, 13.87], [-5.97, -2.78, 13.87], [-12.07, 2.77, 13.87], [-6.05, -1.49, 15.27], [-14.04, 1.34, 15.31], [-12.0, 2.83, 16.7], [-13.97, 0.05, 16.7], [-4.07, -0.06, 16.7], [-14.04, 1.34, 18.1], [-6.05, -1.49, 18.13], [-4.0, -0.0, 19.53], [-5.97, -2.78, 19.53], [-12.07, 2.77, 19.53], [-6.04, -1.53, 20.96], [-14.04, 1.32, 21.04], [-12.03, 2.8, 22.32], [-14.01, -0.05, 22.35], [-4.03, -0.08, 22.34], [-14.03, 1.36, 23.9], [-5.95, -1.51, 24.0], [-4.04, -0.02, 25.29], [-6.19, -2.96, 25.1], [-4.58, -3.16, 25.98], [-6.85, -3.71, 27.03], [-11.56, 0.26, 39.07], [-11.34, 2.79, 38.81], [-9.85, 0.67, 38.62], [-9.16, -0.32, 37.1], [-11.65, 0.39, 36.7], [-11.47, 2.97, 36.4], [-10.8, 2.02, 34.97], [-9.3, -0.12, 34.62], [-11.8, 0.6, 34.27], [-11.13, -0.35, 32.86], [-10.97, 2.25, 32.51], [-9.46, 0.11, 32.16], [-12.78, 2.02, 30.72], [-11.28, -0.14, 30.42], [-11.12, 2.49, 30.03], [-10.45, 1.52, 28.57], [-4.91, -3.39, 28.14], [-11.54, 0.21, 28.17], [-8.89, 2.15, 39.07], [-8.67, 4.67, 38.81], [-7.17, 2.55, 38.62], [-6.48, 1.57, 37.1], [-8.98, 2.27, 36.7], [-8.79, 4.85, 36.4], [-8.13, 3.91, 34.97], [-6.62, 1.77, 34.62], [-9.13, 2.49, 34.27], [-8.46, 1.53, 32.86], [-8.29, 4.14, 32.51], [-6.78, 2.01, 32.14], [-10.12, 3.89, 30.75], [-8.63, 1.76, 30.42], [-8.44, 4.33, 30.03], [-7.78, 3.37, 28.55], [-2.25, -1.53, 28.25], [-8.76, 1.88, 28.03], [-7.57, -2.57, 39.07], [-7.34, -0.05, 38.81], [-5.85, -2.17, 38.62], [-5.16, -3.15, 37.1], [-7.66, -2.45, 36.7], [-7.47, 0.13, 36.4], [-6.81, -0.81, 34.97], [-5.3, -2.95, 34.62], [-7.81, -2.23, 34.27], [-7.14, -3.19, 32.86], [-6.98, -0.58, 32.52], [-5.46, -2.72, 32.16], [-8.8, -0.82, 30.73], [-7.29, -2.95, 30.42], [-7.13, -0.38, 30.02], [-6.45, -1.31, 28.56], [-9.01, -0.61, 28.29], [-7.46, -2.77, 28.0], [-6.22, 4.04, 39.07], [-14.01, 0.9, 38.81], [-12.52, -1.22, 38.62], [-11.83, -2.2, 37.1], [-6.31, 4.16, 36.7], [-14.14, 1.08, 36.4], [-13.47, 0.13, 34.97], [-11.97, -2.0, 34.62], [-6.45, 4.37, 34.27], [-5.78, 3.42, 32.86], [-13.63, 0.36, 32.49], [-12.14, -1.78, 32.13], [-15.47, 0.11, 30.74], [-5.95, 3.66, 30.32], [-13.79, 0.6, 29.99], [-13.1, -0.37, 28.54], [-7.61, -5.33, 28.38], [-6.14, 3.92, 27.78], [-4.9, -0.68, 39.07], [-4.67, 1.84, 38.81], [-3.18, -0.28, 38.62], [-2.49, -1.26, 37.1], [-4.99, -0.56, 36.7], [-4.8, 2.02, 36.4], [-4.13, 1.08, 34.97], [-2.63, -1.06, 34.62], [-5.13, -0.35, 34.27], [-4.46, -1.3, 32.86], [-4.3, 1.32, 32.49], [-2.78, -0.83, 32.17], [-6.12, 1.06, 30.73], [-4.62, -1.05, 30.44], [-4.45, 1.56, 29.96], [-3.74, 0.55, 28.59], [-6.32, 1.24, 28.24], [-4.74, -0.88, 28.13], [-2.22, 1.2, 39.07], [-10.02, -1.93, 38.81], [-8.53, -4.06, 38.62], [-7.84, -5.04, 37.1], [-2.31, 1.33, 36.7], [-10.14, -1.76, 36.4], [-9.48, -2.7, 34.97], [-7.98, -4.84, 34.62], [-2.46, 1.54, 34.27], [-1.79, 0.59, 32.86], [-9.65, -2.47, 32.5], [-8.14, -4.61, 32.16], [-11.48, -2.71, 30.68], [-1.95, 0.82, 30.42], [-9.8, -2.26, 29.99], [-9.08, -3.25, 28.67], [-11.54, -2.48, 28.0], [-2.01, 1.05, 28.0]], "largest_force_eV_per_A": 0.026}, "notes_on_the_results": {"warnings": ["BaTiO₃'s bare levels, and so the dipole, are those of its partly filled plane, and may be far from a real surface's. So may the line-up, where the crystals hardly bond.", "The Fermi level has reached r²SCAN's own conduction band, whose carriers hold it back, so the barriers are less sure. The edges are read just behind the relaxed atoms.", "The joined cell has rearranged, moving an atom of O in BaTiO₃ by 3.0 Å, and another search could end elsewhere.", "The crystals have begun to react or mix, and the values include that. These atoms have lost at least half of their shortest bonds to their own crystal, and are bonded to the other: 1 O of BaTiO₃ (from Ti to Hf)."]}, "run_times": ["structure search with the learned potential PET-MAD and D3 (248 atoms): 462 s on 16 vCPUs (Intel Xeon).", "r²SCAN+rVV10 potentials and edges of a bulk crystal in our DFT code (5 atoms): 8 s on 16 vCPUs (Intel Xeon).", "HSE06 band edges of a bulk crystal in our DFT code (5 atoms): 6 s on 16 vCPUs (AMD EPYC).", "r²SCAN+rVV10 relaxation of a slab in our DFT code, 3 runs (108 to 248 atoms): 104 to 1,115 s each on 16 vCPUs (Intel Xeon).", "r²SCAN+rVV10 single point of a slab in our DFT code (248 atoms): 451 s on 60 vCPUs (Intel Xeon).", "r²SCAN+rVV10 single point of a slab in our DFT code, 2 runs (108 to 140 atoms): 172 to 182 s each on 16 vCPUs (Intel Xeon)."]}